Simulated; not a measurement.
{"material": "P2₁3 CoSi(100) on I4₁/amd GdVO₄(110)", "family": "metals on semiconductors and insulators", "design": {"substrate": "GdVO4", "film": "CoSi", "fit": 1}, "method": "One abrupt interface between two stoichiometric slabs in vacuum, at 0 K, with the film strained to the substrate. Indices are on the axes of each space group's standard setting. Each crystal was relaxed beforehand in r²SCAN+rVV10 in VASP. The learned potential PET-MAD ranked its faces and endings, and with D3 chose the arrangement, and but for magnetic metals and some other magnets set the film's thinning and inner displacements and each slab's far face, which DFT holds as they are. r²SCAN+rVV10 in our DFT code (PAW, 480 eV, dipole correction) relaxed up to 6 Å on each side of the interface, and the same atoms of each slab alone, for up to three pairs of endings. The values are those of the pair with the highest work of separation less the cost of its two cuts, which is the potential's less what the bare slabs gain in DFT. Band edges are those of the unstrained bulk crystals in HSE06, plus any spin–orbit shift from r²SCAN in VASP, lined up by the atoms' potentials in each slab's middle, and followed to the interface along any field there.", "check_against_measurements": {"summary": "The barriers were compared with published measurements on 249 pairs, whatever face was measured and with a pair's two barriers related by its measured gap, and were 0.45 eV off for electrons and 0.53 for holes (root mean square), with the largest misses on wide gaps. Their differences between two substrates under one metal beat predicting none, though for electrons only narrowly without the gaps of over 5 eV, but those between two metals on one substrate didn't: they were 0.44 eV off against 0.38, though 70% of those measured at 0.2 eV or more had the right sign. The works were compared with those of 62 pairs, mostly from liquid drops on ceramics or glass and then raised by 28% (the median by which the solid metals' calculated surface energies exceed their liquids' measured surface tensions), and were 0.76 J/m² too high on average, most of all on nitrides, SiC and diamond, and their differences were worse than predicting none (1.04 against 0.54 J/m²). The dipole is unchecked. Where two metals' barriers were calculated to differ by 0.65 eV or more, the measured difference was typically a third of that, so a ranking of metals is the calculation's, and may not hold in real contacts. The 25 electron barriers that were calculated at 0.6 eV or less, with 1.5 eV or more for holes, were 0.5 eV too low on average. About a fifth of the library was added after this comparison: most of its magnets, ordered alloys and semimetals, every crystal of over 24 atoms, and those with Pr, Nd or a noble gas. Eleven electron barriers with those metals, seven of them Cr's, were then 0.77 eV off, or 0.43 without Cr on BN, which was 2.2 eV too low. Three more were stopped unfinished.", "properties": {"electron barrier": {"bar": "missed, with an error in a change of substrate of 0.63 eV, against a bar of 0.40 and 1.31 for predicting no change", "least_change_taken_as_resolved": "0.65 eV"}, "hole barrier": {"bar": "missed, with an error in a change of substrate of 0.80 eV, against a bar of 0.40 and 1.71 for predicting no change", "least_change_taken_as_resolved": "0.8 eV"}}, "failed": {"a barrier's change between two metals on one substrate": "an error of 0.44 eV, against a bar of 0.40 and 0.38 for predicting no change", "work of separation": "an error in a change of 1.04 J/m², against a bar of 0.45 and 0.54 for predicting no change"}}, "known_limit": "Against measurements of liquid metals on crystals with a gap, this method's works of separation did worse than predicting no change. They are those of ideal, clean faces, and can be many times the measured ones, above all on diamond, SiC and nitrides. Where our DFT code holds a lanthanide's 4f shell in the core, it uses pslibrary's PAW files with an added f projector. That projector was set by agreement with VASP, so a repeat in VASP isn't wholly independent.", "warnings": ["The 4f electrons of Gd are held in the core, as for a trivalent atom, by pslibrary's PAW files with an added f projector that was set by agreement with VASP.", "Nothing tests how far the two crystals would react in time, or whether this interface could be grown. Other faces, endings or oxygen contents can give very different values."], "caution": "Some of these results are doubtful; see the notes after them.", "substrate": {"formula": "GdVO4", "space_group": "I4_1/amd", "lattice_lengths_A": [7.159, 7.159, 6.317], "face": "(110)", "cells_in_the_ending": 1, "outer_planes_before_relaxing": "O₂, GdV at 0.9 Å, O₂ at 1.9 Å, O₂ at 2.5 Å", "on_the_relaxed_bare_face": "each element's outermost atom lies at a depth of 0.0 Å for O, 0.9 Å for V and 1.1 Å for Gd", "hse06_gap_eV": 4.46, "r2scan_rvv10_gap_without_spin_orbit_coupling_eV": 3.31, "spin_orbit_coupling_included": true, "bare_ionisation_energy_eV": 8.73, "bare_electron_affinity_eV": 4.27}, "film": {"formula": "CoSi", "space_group": "P2_13", "lattice_lengths_A": [4.376, 4.376, 4.376], "face": "(100)", "cells_in_the_ending": 1, "outer_planes_before_relaxing": "CoSi, CoSi at 0.9 Å, CoSi at 2.2 Å", "on_the_relaxed_bare_face": "each element's outermost atom lies at a depth of 0.0 Å for Si and 0.0 Å for Co", "note": "The lattice lengths are the unstrained crystal's, and the bare levels the strained film's.", "bare_work_function_eV": 4.58}, "fit": "5 cells of CoSi(100) on 3 of GdVO₄(110), with [011] along [001], in 95.9 Å² and 264 atoms; the film is strained by +2.1% and −1.8% in the plane and +0.1% along its normal", "values": {"electron_barrier_eV": 0.46, "hole_barrier_eV": 4.0, "work_of_separation_J_per_m2": 1.07, "shortest_distance_across_A": 1.72, "interface_dipole_eV": -0.15}, "standard_errors": {"electron_barrier_eV": 0.2, "hole_barrier_eV": 0.2, "interface_dipole_eV": 0.2}, "definitions": {"electron_barrier_eV": "The substrate's conduction edge less the Fermi level.", "hole_barrier_eV": "The Fermi level less the substrate's valence edge.", "work_of_separation_J_per_m2": "The energy to part the interface into two relaxed slabs, with the film still strained.", "shortest_distance_across_A": "The shortest distance between an atom of the substrate and one of the film.", "interface_dipole_eV": "How far joining raises the film's levels against the substrate's, from where a common vacuum level puts them.", "standard_errors": "Rough allowances for tied endings, a field in a slab, charge in r²SCAN's bands or a semimetal's gap on the k-mesh. They aren't statistical, and leave out the method's own error."}, "search": ["the learned potential PET-MAD, with D3's dispersion, relaxed 32 placings, and has a work of separation of 1.18 J/m² for this one", "GdVO₄ ends, before relaxing and in one cell of its face, in O₂, GdV at 0.9 Å, O₂ at 1.9 Å, O₂ at 2.5 Å", "CoSi ends, before relaxing and in one cell of its face, in CoSi, CoSi at 0.9 Å, CoSi at 2.2 Å", "CoSi is chiral, and the search may have laid it in either hand", "the potential has no spin, and was given Y in place of Gd"], "other_endings": [], "bonding": "shortest distance across 1.72 Å (Si–O, the film's atom first); contacts within 1.17 times their covalent radii and 0.7 Å of both atoms' shortest: Si–O 3.1 per nm² at 1.72–1.76 Å, Co–O 4.2 per nm² at 1.89–2.09 Å, Co–V 1.0 per nm² at 2.55 Å, Si–Gd 2.1 per nm² at 3.18–3.52 Å, Co–Gd 2.1 per nm² at 3.44–3.67 Å", "structure": {"cell_A": [[3.344, 5.359, 0.0], [-14.556, 5.359, 0.0], [0.0, 0.0, 46.08]], "symbols": "O O Gd V O O O O Gd V O O O O Gd V O O O O Gd V O O O O Gd V O O O O Gd V O O O O Gd V O O O O Gd V O O O O Gd V O O O O Gd V O O O O Gd V O O O O Gd V O O O O Gd V O O O O Gd V O O O O Gd V O O O O Gd V O O O O Gd V O O O O Gd V O O O O Gd V O O O O Gd V O O O O Gd V O O O O Gd V O O O O Gd V O O O O Gd V O O Co Si Si Co Co Si Si Co Co Si Si Co Co Si Si Co Co Si Si Co Co Si Si Co Co Si Si Co Co Si Si Co Co Si Si Co Co Si Si Co Co Si Si Co Co Si Si Co Co Si Si Co Co Si Si Co Co Si Si Co Co Si Si Co Co Si Si Co Co Si Si Co Co Si Si Co Co Si Si Co Co Si Si Co Co Si Si Co Co Si Si Co Co Si Si Co Co Si Si Co Co Si Si Co Co Si Si Co Co Si Si Co Co Si Si Co Co Si Si Co", "substrate_atoms": 144, "positions_from_the_learned_potential_A": [[-3.95, 6.59, 6.64], [-9.88, 9.49, 6.64], [-5.61, 5.36, 7.73], [-9.9, 8.04, 7.51], [-5.37, 7.67, 8.45], [-8.47, 8.41, 8.46], [-7.21, 5.78, 9.2], [-9.98, 4.94, 9.21], [-6.92, 8.04, 10.07], [-8.59, 5.36, 10.12], [-8.79, 6.77, 11.04], [-8.39, 3.94, 11.03], [-8.03, 9.3, 11.67], [-5.8, 6.78, 11.66], [-9.9, 8.04, 12.59], [-5.61, 5.36, 12.59], [-12.94, 4.93, 13.52], [-4.24, 5.79, 13.52], [-5.55, 8.47, 14.19], [-8.29, 7.6, 14.19], [-8.59, 5.36, 15.12], [-6.92, 8.04, 15.12], [-10.47, 4.1, 16.05], [-6.71, 6.62, 16.05], [-3.72, 6.62, 16.72], [-10.11, 9.46, 16.72], [-5.61, 5.36, 17.65], [-9.9, 8.04, 17.65], [-5.3, 7.6, 18.59], [-8.53, 8.47, 18.59], [-7.22, 5.79, 19.26], [-9.96, 4.93, 19.26], [-6.92, 8.04, 20.19], [-8.59, 5.36, 20.19], [-8.75, 6.78, 21.14], [-8.39, 3.93, 21.11], [-7.92, 9.27, 21.81], [-5.81, 6.77, 21.75], [-9.84, 8.07, 22.63], [-5.62, 5.35, 22.65], [-12.9, 4.92, 23.51], [-4.24, 5.81, 23.55], [-5.53, 8.46, 24.33], [-8.33, 7.72, 24.53], [-8.53, 5.39, 25.05], [-6.83, 7.96, 25.34], [-9.97, 4.22, 26.36], [-6.61, 6.32, 25.82], [-9.92, 6.59, 6.64], [-1.29, 4.13, 6.64], [-11.58, 5.36, 7.73], [-1.31, 2.68, 7.51], [-11.34, 7.67, 8.45], [0.12, 3.05, 8.46], [-13.18, 5.78, 9.2], [1.96, 4.94, 9.21], [1.67, 2.68, 10.07], [-0.0, 0.0, 10.12], [-0.2, 1.41, 11.04], [-11.01, 9.3, 11.03], [0.55, 3.94, 11.67], [-11.76, 6.78, 11.66], [-1.31, 2.68, 12.59], [-11.57, 5.36, 12.59], [-1.01, 4.93, 13.52], [-10.21, 5.79, 13.52], [-11.52, 8.47, 14.19], [0.3, 2.25, 14.19], [0.0, 0.0, 15.12], [-12.88, 8.04, 15.12], [1.46, 4.1, 16.05], [-12.67, 6.62, 16.05], [-9.69, 6.62, 16.72], [-1.52, 4.1, 16.72], [-11.57, 5.36, 17.65], [-1.31, 2.68, 17.65], [-11.27, 7.6, 18.59], [0.06, 3.11, 18.59], [-13.19, 5.79, 19.26], [1.98, 4.93, 19.26], [1.67, 2.68, 20.19], [0.0, 0.0, 20.19], [-0.2, 1.41, 21.16], [-11.0, 9.28, 21.1], [0.52, 3.98, 21.83], [-11.7, 6.74, 21.7], [-1.37, 2.67, 22.72], [-11.49, 5.37, 22.66], [-1.11, 4.9, 23.68], [-10.15, 5.86, 23.64], [-11.52, 8.54, 24.04], [0.24, 2.32, 24.31], [-14.49, 5.39, 24.96], [-12.79, 8.04, 25.09], [1.87, 4.1, 26.12], [-12.51, 6.55, 25.75], [-1.33, 1.23, 6.64], [-7.25, 4.13, 6.64], [0.36, 5.36, 7.73], [-7.28, 2.68, 7.51], [-2.75, 2.31, 8.45], [-5.85, 3.05, 8.46], [-1.24, 5.78, 9.2], [-4.01, 4.94, 9.21], [-4.29, 2.68, 10.07], [-2.62, 5.36, 10.12], [-2.82, 6.77, 11.04], [-2.42, 3.94, 11.03], [-5.41, 3.94, 11.67], [-3.18, 1.42, 11.66], [-3.93, 8.04, 12.59], [0.36, 5.36, 12.59], [-6.97, 4.93, 13.52], [1.73, 5.79, 13.52], [-2.93, 3.11, 14.19], [-5.66, 2.25, 14.19], [-2.62, 5.36, 15.12], [-4.29, 2.68, 15.12], [-4.51, 4.1, 16.05], [-0.74, 6.62, 16.05], [-1.1, 1.26, 16.72], [-7.49, 4.1, 16.72], [0.36, 5.36, 17.65], [-7.28, 2.68, 17.65], [-2.68, 2.25, 18.59], [-5.91, 3.11, 18.59], [-1.26, 5.79, 19.26], [-3.99, 4.93, 19.26], [-4.29, 2.68, 20.19], [-2.62, 5.36, 20.19], [-2.82, 6.78, 21.12], [-2.44, 3.94, 21.15], [-5.4, 3.92, 21.76], [-3.26, 1.45, 21.87], [-3.95, 8.03, 22.63], [0.27, 5.37, 22.77], [-7.02, 4.88, 23.52], [1.65, 5.85, 23.69], [-2.99, 3.07, 24.72], [-5.75, 2.26, 24.38], [-2.78, 5.33, 25.14], [-4.53, 2.74, 25.46], [-4.75, 4.5, 25.97], [-1.18, 6.46, 26.35], [-13.03, 5.78, 39.38], [-12.7, 8.12, 39.44], [-10.9, 6.29, 38.82], [-0.22, 2.23, 38.56], [-12.43, 7.24, 37.29], [0.81, 3.86, 37.31], [-0.06, 1.36, 36.49], [-11.67, 9.69, 36.4], [-13.06, 5.77, 35.15], [-12.66, 8.07, 35.12], [-10.87, 6.28, 34.31], [-0.18, 2.24, 34.25], [-12.43, 7.23, 32.98], [0.82, 3.86, 32.94], [-0.06, 1.36, 32.14], [-11.66, 9.69, 32.08], [-13.06, 5.76, 30.84], [-12.66, 8.07, 30.78], [-10.86, 6.28, 29.95], [-0.18, 2.21, 29.98], [-12.48, 7.23, 28.72], [0.8, 3.83, 28.55], [-0.08, 1.32, 27.84], [-11.65, 9.65, 27.75], [-3.63, 3.64, 39.38], [-3.3, 5.97, 39.44], [-1.5, 4.14, 38.82], [-5.38, 5.45, 38.56], [-3.03, 5.09, 37.29], [-4.34, 7.07, 37.31], [-5.22, 4.58, 36.49], [-5.62, 2.18, 36.4], [-3.66, 3.63, 35.15], [-3.26, 5.93, 35.12], [-1.47, 4.13, 34.31], [-5.34, 5.45, 34.25], [-3.03, 5.08, 32.98], [-4.34, 7.07, 32.94], [-5.22, 4.59, 32.11], [-5.61, 2.19, 32.06], [-3.67, 3.64, 30.81], [-3.26, 5.95, 30.72], [-1.48, 4.11, 29.97], [-5.33, 5.46, 29.86], [-3.03, 5.09, 28.64], [-4.3, 7.05, 28.33], [-5.19, 4.49, 27.64], [-5.49, 2.16, 27.76], [0.62, 4.71, 39.38], [-2.39, 1.68, 39.44], [2.75, 5.22, 38.82], [-1.13, 6.52, 38.56], [-2.12, 0.81, 37.29], [-3.44, 2.79, 37.31], [-0.97, 5.65, 36.49], [-1.37, 3.26, 36.4], [0.59, 4.7, 35.15], [-2.35, 1.64, 35.12], [2.78, 5.21, 34.31], [-1.09, 6.52, 34.25], [-2.12, 0.8, 32.98], [-3.43, 2.79, 32.94], [-0.98, 5.66, 32.13], [-1.36, 3.26, 32.09], [0.58, 4.69, 30.83], [-2.36, 1.65, 30.78], [2.79, 5.19, 29.95], [-1.08, 6.5, 29.93], [-2.15, 0.8, 28.72], [-3.41, 2.81, 28.54], [-0.87, 5.48, 27.8], [-1.3, 3.26, 27.87], [-8.78, 6.85, 39.38], [-8.45, 9.19, 39.44], [-6.65, 7.36, 38.82], [-10.53, 8.67, 38.56], [-8.18, 8.31, 37.29], [-12.84, 4.93, 37.31], [-10.37, 7.79, 36.49], [-10.77, 5.4, 36.4], [-8.81, 6.84, 35.15], [-8.41, 9.14, 35.12], [-6.62, 7.35, 34.31], [-10.49, 8.67, 34.25], [-8.18, 8.3, 32.98], [-12.83, 4.93, 32.94], [-10.37, 7.8, 32.13], [-10.74, 5.41, 32.07], [-8.81, 6.84, 30.82], [-8.4, 9.16, 30.77], [-6.61, 7.33, 29.94], [-10.49, 8.68, 29.93], [-8.2, 8.32, 28.71], [-12.86, 4.92, 28.44], [-10.34, 7.74, 27.8], [-10.72, 5.47, 27.82], [-4.53, 7.92, 39.38], [-7.54, 4.9, 39.44], [-5.75, 3.07, 38.82], [-9.63, 4.38, 38.56], [-7.28, 4.02, 37.29], [-8.59, 6.0, 37.31], [-9.47, 3.51, 36.49], [-6.52, 6.47, 36.4], [-4.56, 7.91, 35.15], [-7.51, 4.86, 35.12], [-5.72, 3.06, 34.31], [-9.59, 4.38, 34.25], [-7.28, 4.01, 32.98], [-8.58, 6.0, 32.94], [-9.46, 3.51, 32.12], [-6.5, 6.47, 32.06], [-4.56, 7.92, 30.8], [-7.47, 4.86, 30.72], [-5.71, 3.04, 29.91], [-9.55, 4.38, 29.91], [-7.28, 4.01, 28.59], [-8.58, 6.03, 28.49], [-6.09, 8.81, 27.85], [-6.47, 6.53, 27.71]], "relaxed_positions_A": [[-3.95, 6.59, 6.64], [-9.88, 9.49, 6.64], [-5.61, 5.36, 7.73], [-9.9, 8.04, 7.51], [-5.37, 7.67, 8.45], [-8.47, 8.41, 8.46], [-7.21, 5.78, 9.2], [-9.98, 4.94, 9.21], [-6.92, 8.04, 10.07], [-8.59, 5.36, 10.12], [-8.79, 6.77, 11.04], [-8.39, 3.94, 11.03], [-8.03, 9.3, 11.67], [-5.8, 6.78, 11.66], [-9.9, 8.04, 12.59], [-5.61, 5.36, 12.59], [-12.94, 4.93, 13.52], [-4.24, 5.79, 13.52], [-5.55, 8.47, 14.19], [-8.29, 7.6, 14.19], [-8.59, 5.36, 15.12], [-6.92, 8.04, 15.12], [-10.47, 4.1, 16.05], [-6.71, 6.62, 16.05], [-3.72, 6.62, 16.72], [-10.11, 9.46, 16.72], [-5.61, 5.36, 17.65], [-9.9, 8.04, 17.65], [-5.3, 7.6, 18.59], [-8.53, 8.47, 18.59], [-7.22, 5.79, 19.26], [-9.96, 4.93, 19.26], [-6.92, 8.04, 20.19], [-8.59, 5.36, 20.19], [-8.76, 6.78, 21.13], [-8.37, 3.94, 21.1], [-7.9, 9.28, 21.83], [-5.8, 6.77, 21.76], [-9.81, 8.07, 22.7], [-5.61, 5.35, 22.67], [-12.88, 4.93, 23.54], [-4.24, 5.79, 23.59], [-5.54, 8.51, 24.37], [-8.33, 7.74, 24.61], [-8.5, 5.4, 25.14], [-6.82, 7.97, 25.42], [-9.94, 4.24, 26.43], [-6.54, 6.34, 25.84], [-9.92, 6.59, 6.64], [-1.29, 4.13, 6.64], [-11.58, 5.36, 7.73], [-1.31, 2.68, 7.51], [-11.34, 7.67, 8.45], [0.12, 3.05, 8.46], [-13.18, 5.78, 9.2], [1.96, 4.94, 9.21], [1.67, 2.68, 10.07], [-0.0, 0.0, 10.12], [-0.2, 1.41, 11.04], [-11.01, 9.3, 11.03], [0.55, 3.94, 11.67], [-11.76, 6.78, 11.66], [-1.31, 2.68, 12.59], [-11.57, 5.36, 12.59], [-1.01, 4.93, 13.52], [-10.21, 5.79, 13.52], [-11.52, 8.47, 14.19], [0.3, 2.25, 14.19], [0.0, 0.0, 15.12], [-12.88, 8.04, 15.12], [1.46, 4.1, 16.05], [-12.67, 6.62, 16.05], [-9.69, 6.62, 16.72], [-1.52, 4.1, 16.72], [-11.57, 5.36, 17.65], [-1.31, 2.68, 17.65], [-11.27, 7.6, 18.59], [0.06, 3.11, 18.59], [-13.19, 5.79, 19.26], [1.98, 4.93, 19.26], [1.67, 2.68, 20.19], [0.0, 0.0, 20.19], [-0.22, 1.4, 21.16], [-10.98, 9.29, 21.09], [0.51, 3.97, 21.83], [-11.69, 6.74, 21.71], [-1.41, 2.67, 22.8], [-11.47, 5.38, 22.69], [-1.13, 4.9, 23.69], [-10.13, 5.87, 23.66], [-11.55, 8.58, 24.03], [0.22, 2.31, 24.34], [-14.48, 5.4, 25.04], [-12.8, 8.05, 25.1], [1.89, 4.07, 26.16], [-12.48, 6.55, 25.74], [-1.33, 1.23, 6.64], [-7.25, 4.13, 6.64], [0.36, 5.36, 7.73], [-7.28, 2.68, 7.51], [-2.75, 2.31, 8.45], [-5.85, 3.05, 8.46], [-1.24, 5.78, 9.2], [-4.01, 4.94, 9.21], [-4.29, 2.68, 10.07], [-2.62, 5.36, 10.12], [-2.82, 6.77, 11.04], [-2.42, 3.94, 11.03], [-5.41, 3.94, 11.67], [-3.18, 1.42, 11.66], [-3.93, 8.04, 12.59], [0.36, 5.36, 12.59], [-6.97, 4.93, 13.52], [1.73, 5.79, 13.52], [-2.93, 3.11, 14.19], [-5.66, 2.25, 14.19], [-2.62, 5.36, 15.12], [-4.29, 2.68, 15.12], [-4.51, 4.1, 16.05], [-0.74, 6.62, 16.05], [-1.1, 1.26, 16.72], [-7.49, 4.1, 16.72], [0.36, 5.36, 17.65], [-7.28, 2.68, 17.65], [-2.68, 2.25, 18.59], [-5.91, 3.11, 18.59], [-1.26, 5.79, 19.26], [-3.99, 4.93, 19.26], [-4.29, 2.68, 20.19], [-2.62, 5.36, 20.19], [-2.84, 6.78, 21.11], [-2.43, 3.94, 21.13], [-5.39, 3.92, 21.78], [-3.28, 1.43, 21.87], [-3.96, 8.03, 22.71], [0.26, 5.36, 22.78], [-7.01, 4.9, 23.55], [1.61, 5.83, 23.71], [-3.01, 3.05, 24.72], [-5.77, 2.24, 24.45], [-2.77, 5.31, 25.25], [-4.54, 2.72, 25.51], [-4.77, 4.47, 26.03], [-1.07, 6.43, 26.38], [-13.06, 5.82, 39.47], [-12.73, 8.15, 39.53], [-10.93, 6.32, 38.9], [-0.26, 2.27, 38.65], [-12.46, 7.27, 37.38], [0.78, 3.89, 37.4], [-0.09, 1.4, 36.58], [-11.71, 9.72, 36.49], [-13.09, 5.81, 35.24], [-12.69, 8.11, 35.2], [-10.9, 6.31, 34.4], [-0.21, 2.27, 34.34], [-12.46, 7.26, 33.06], [0.79, 3.89, 33.02], [-0.09, 1.4, 32.23], [-11.69, 9.73, 32.16], [-13.09, 5.8, 30.9], [-12.68, 8.11, 30.86], [-10.89, 6.3, 30.03], [-0.21, 2.23, 30.05], [-12.51, 7.24, 28.78], [0.79, 3.85, 28.62], [-0.1, 1.33, 27.93], [-11.67, 9.66, 27.81], [-3.66, 3.67, 39.47], [-3.33, 6.01, 39.53], [-1.53, 4.18, 38.9], [-5.41, 5.49, 38.65], [-3.06, 5.13, 37.38], [-4.37, 7.11, 37.4], [-5.25, 4.61, 36.58], [-5.65, 2.22, 36.49], [-3.69, 3.66, 35.24], [-3.29, 5.96, 35.2], [-1.5, 4.17, 34.4], [-5.37, 5.49, 34.34], [-3.06, 5.12, 33.06], [-4.37, 7.11, 33.02], [-5.25, 4.63, 32.2], [-5.63, 2.24, 32.13], [-3.7, 3.68, 30.87], [-3.29, 5.98, 30.79], [-1.5, 4.14, 30.04], [-5.37, 5.49, 29.87], [-3.05, 5.13, 28.67], [-4.31, 7.1, 28.42], [-5.19, 4.5, 27.7], [-5.49, 2.16, 27.81], [0.59, 4.74, 39.47], [-2.42, 1.72, 39.53], [2.72, 5.25, 38.9], [-1.16, 6.56, 38.65], [-2.16, 0.84, 37.38], [-3.47, 2.82, 37.4], [-1.0, 5.69, 36.58], [-1.4, 3.29, 36.49], [0.56, 4.73, 35.24], [-2.38, 1.68, 35.2], [2.75, 5.24, 34.4], [-1.12, 6.56, 34.34], [-2.15, 0.83, 33.06], [-3.46, 2.82, 33.02], [-1.01, 5.7, 32.21], [-1.38, 3.31, 32.17], [0.55, 4.74, 30.89], [-2.39, 1.69, 30.86], [2.75, 5.22, 30.03], [-1.11, 6.53, 29.95], [-2.17, 0.82, 28.77], [-3.42, 2.85, 28.62], [-0.86, 5.48, 27.85], [-1.31, 3.27, 27.92], [-8.81, 6.89, 39.47], [-8.48, 9.22, 39.53], [-6.68, 7.4, 38.9], [-10.56, 8.7, 38.65], [-8.21, 8.35, 37.38], [-12.87, 4.97, 37.4], [-10.4, 7.83, 36.58], [-10.8, 5.44, 36.49], [-8.84, 6.88, 35.24], [-8.44, 9.18, 35.2], [-6.66, 7.39, 34.4], [-10.52, 8.7, 34.34], [-8.21, 8.34, 33.06], [-12.86, 4.97, 33.02], [-10.39, 7.84, 32.21], [-10.77, 5.45, 32.16], [-8.83, 6.87, 30.88], [-8.44, 9.19, 30.85], [-6.65, 7.36, 30.01], [-10.53, 8.71, 29.99], [-8.23, 8.36, 28.76], [-12.89, 4.95, 28.53], [-10.37, 7.78, 27.88], [-10.75, 5.52, 27.87], [-4.56, 7.96, 39.47], [-7.57, 4.94, 39.53], [-5.78, 3.11, 38.9], [-9.66, 4.42, 38.65], [-7.31, 4.06, 37.38], [-8.62, 6.04, 37.4], [-9.5, 3.54, 36.58], [-6.55, 6.51, 36.49], [-4.59, 7.95, 35.24], [-7.54, 4.89, 35.2], [-5.75, 3.1, 34.4], [-9.62, 4.42, 34.34], [-7.31, 4.05, 33.06], [-8.62, 6.04, 33.02], [-9.48, 3.55, 32.2], [-6.52, 6.51, 32.15], [-4.58, 7.95, 30.84], [-7.51, 4.89, 30.8], [-5.74, 3.07, 29.97], [-9.59, 4.41, 29.97], [-7.3, 4.05, 28.63], [-8.59, 6.08, 28.6], [-6.12, 8.83, 27.93], [-6.49, 6.55, 27.72]], "largest_force_eV_per_A": 0.012}, "notes_on_the_results": {"warnings": ["The Fermi level has reached r²SCAN's own conduction band, whose carriers hold it back, so the barriers are less sure. The edges are read just behind the relaxed atoms."]}, "run_times": ["structure search with the learned potential PET-MAD and D3 (264 atoms): 557 s on 16 vCPUs (AMD EPYC).", "r²SCAN+rVV10 potentials and edges of a bulk crystal in our DFT code (12 atoms): 6 s on 16 vCPUs (AMD EPYC).", "HSE06 band edges of a bulk crystal in our DFT code (12 atoms): 31 s on 16 vCPUs (AMD EPYC).", "r²SCAN+rVV10 relaxation of a slab in our DFT code, 4 runs (144 to 264 atoms): 2,041 to 24,962 s each on 16 vCPUs (AMD EPYC, Intel Xeon).", "r²SCAN+rVV10 single point of a slab in our DFT code (264 atoms): 2,826 s on 60 vCPUs (Intel Xeon).", "r²SCAN+rVV10 single point of a slab in our DFT code (144 atoms): 851 s on 16 vCPUs (AMD EPYC).", "r²SCAN+rVV10 relaxation of a slab in our DFT code (120 atoms): 228 s on 16 vCPUs (AMD EPYC).", "r²SCAN+rVV10 single point of a slab in our DFT code (120 atoms): 53 s on 16 vCPUs (AMD EPYC)."]}